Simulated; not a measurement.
{"formula": "RaMg2As2", "space_group": "P-3m1", "property": "orbital make-up of the electronic states", "method": {"name": "r²SCAN+rVV10, with Löwdin's projections of the states", "program": "our DFT code", "known_error": "In our tests on 61 crystals, our DFT code and VASP agreed within 0.05 eV on a centre and 1 point on a share nine times in ten, but another choice of orbitals often changes a share by 10 to 60% of itself, and typically moves a centre by 0.1 eV, or by 0.3 for an early metal's d and 0.7 for a metal's p."}, "notes": ["Our DFT code projects the states on free atoms' orbitals, made orthogonal by Löwdin's method, and our own script averages over energy, so counts and shares are approximate.", "A shell's centre is the mean energy of the middle 80% of its filled states, over all its element's atoms, and its marks are the means around their 10% and 90% points. Its count includes its share of the bonds, so a formally empty shell has one too.", "Energies are from the valence-band top, and states are counted down to −17 eV. A shell may have gaps between its marks, so its centre is a mean and needn't be a level. Weight in a distant band can pull a mark far out, and the centre too.", "The shares of the highest filled and the lowest empty state are means over any states that are degenerate with them. Those within 0.3 eV can differ, since a flatter band nearby can outweigh that state.", "The rest of the states lies in shells that aren't named, such as most elements' outer s, or in no orbital, as between the atoms. Most metals' empty p shells aren't projected on, so their neighbours' counts and shares take in part of that weight.", "The empty d shell of Ra is projected on for the shares, and not for the counts.", "The d shell of Ra is wide enough to take in part of the neighbours' states, so its weight in the filled states can be too high.", "The values leave out spin–orbit coupling.", "The remaining notes are on the crystal's structure and ground state.", "Nearly all the compounds of Ra from which the hull is built are copies of like elements' compounds, so a missing competing phase is likelier than usual.", "The gap in r²SCAN+rVV10 is typically 20 to 30% too narrow, by our tests."], "structure": {"cell": {"a": 4.503, "c": 7.931}, "sites": [["Ra", "1a", 0, 0, 0], ["Mg", "2d", "1/3", "2/3", 0.3805], ["As", "2d", "1/3", "2/3", 0.72]], "relaxed_in": "r²SCAN+rVV10", "starting_structure": "a guess, made by putting other elements into another crystal's structure, with its cell estimated from like compounds, by learned potentials and a fit to DFT's volumes"}, "values": {"filled_shells": {"As 4s": {"electrons_per_atom": 1.8, "centre_eV": -9.5, "lower_mark_eV": -10.9, "upper_mark_eV": -8.1}, "As 4p": {"electrons_per_atom": 5.0, "centre_eV": -1.49, "lower_mark_eV": -3.1, "upper_mark_eV": -0.5}}, "shares_within_0.3_eV_of_the_valence_band_top_percent": {"As 4p": 91, "Ra 6d": 5, "the rest": 4}, "shares_within_0.3_eV_of_the_conduction_band_bottom_percent": {"Ra 6d": 73, "As 4p": 10, "As 4s": 1, "the rest": 16}, "shares_of_the_highest_filled_state_percent": {"As 4p": 97, "the rest": 3}, "shares_of_the_lowest_empty_state_percent": {"Ra 6d": 73, "As 4p": 9, "As 4s": 2, "the rest": 16}}, "ground_state": {"method": "r²SCAN+rVV10", "program": "our DFT code", "energy_above_hull_meV_per_atom": 0, "magnetic_order": "none"}, "run_times": {"this_property": ["Our DFT code, r²SCAN+rVV10 single point with density of states, 2 runs (5 atoms, 196 k-points, 1,372-point k-mesh for the density of states): 9 to 18 s each on 16 vCPUs (Intel Xeon).", "Of these, the runs added for the analysis of the shells (methods run: r²SCAN+rVV10) used 2.4 vCPU-minutes.", "Of these, the runs added for the analysis of the band edges (methods run: r²SCAN+rVV10) used 4.8 vCPU-minutes.", "A calculation may also rest on runs that weren't added for it."]}}